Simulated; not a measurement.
{"series": "Core-level shifts of In in rutile SnO₂", "what_changes": "its site, its partner and the charge", "about": "These values are gathered from the members' own records, and the series may have further members that aren't given here. A pair of members is compared in the methods that have both. The methods disagree on it if two put it in opposite orders, each by more than any stated margin, and it's otherwise too close to tell if one is within that margin. Signs are counted likewise. A percentage is null where the mean size is within the margin. Agreement between methods doesn't show that they're right.", "quantities": [{"quantity": "its In 3d shift, against the line of In_Sn(-1) in the same crystal, in eV", "methods_and_checks": ["Each is a ΔSCF shift in VASP, with a whole core hole, on r²SCAN's structure in a cell of 120 sites, and is positive for a higher binding energy. A small v is a vacancy. This method missed its lab check: r²SCAN's shifts of hosts' atoms were a mean 56% off those measured for the same bonds at surfaces, at interfaces and in films, mostly too large at charged defects and too small at neutral ones, and its shifts of guests were 89% off. That of Si–H in silicon had the wrong sign, and no metal's line was checked."], "members": [{"member": "F_O–In_Sn(0)", "note": "The In has 5 O at 2.09 to 2.14 Å and 1 F at 2.29 Å.", "r²SCAN": 0.76, "HSE06": 0.77, "PBEsol": 0.71}, {"member": "In_Sn–H_i(0)", "note": "The In has 6 O at 2.09 to 2.29 Å.", "r²SCAN": 0.65, "HSE06": 0.66, "PBEsol": 0.61}, {"member": "In_Sn–Nb_Sn(0)", "note": "The In has 6 O at 2.10 to 2.25 Å.", "r²SCAN": 0.79, "HSE06": 0.79, "PBEsol": 0.74}, {"member": "In_Sn–Sb_Sn(0)", "note": "The In has 6 O at 2.11 to 2.19 Å.", "r²SCAN": 0.52, "HSE06": 0.53, "PBEsol": 0.49}, {"member": "In_Sn–v_O(+1)", "note": "The In has 5 O at 2.05 to 2.13 Å.", "r²SCAN": 1.27, "HSE06": 1.31, "PBEsol": 1.21}], "agreement": {"margin": 0.1, "all methods": {"on_each_member's_sign": {"agree": 5, "disagree": 0}, "on_each_pair's_order": {"agree": 8, "disagree": 0, "too_close_to_tell": 2}}, "HSE06 against r²SCAN": {"on_each_member's_sign": {"agree": 5, "disagree": 0}, "on_each_pair's_order": {"agree": 9, "disagree": 0, "too_close_to_tell": 1}, "mean_difference": 0.014, "mean_absolute_difference_as_percent_of_the_mean_size": 1.8, "mean_absolute_difference_in_changes_between_members_as_percent_of_their_mean_size": 4.9}, "PBEsol against r²SCAN": {"on_each_member's_sign": {"agree": 5, "disagree": 0}, "on_each_pair's_order": {"agree": 8, "disagree": 0, "too_close_to_tell": 2}, "mean_difference": -0.046, "mean_absolute_difference_as_percent_of_the_mean_size": 5.8, "mean_absolute_difference_in_changes_between_members_as_percent_of_their_mean_size": 4.3}}}]}